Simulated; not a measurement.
{"formula": "ZrVAl6", "space_group": "P4/mmm", "property": "magnetic ground state among collinear orders", "method": {"name": "r²SCAN", "program": "dft", "known_error": "On metals of V to Ni other than oxides and halides in our tests, it told rightly whether a magnet has a net moment or is an antiferromagnet in 82 of 96, made strong magnets' net moments 14% too large on average, and gave moments to 13 of 22 that have no magnetic order. Its competing phases and elements may have used any of our builds. Put on one zero, their energies agreed within 0.13 meV per atom in nine of ten, but about one magnetic run in fifty ended in another state."}, "notes": ["The moments are spins alone, and a site's is that within a sphere whose radius is about 0.4 of its atom's shortest bond.", "Moments that are too large can reverse the polarisation's sign, as they do in iron.", "In our tests r²SCAN made most magnetic metals' net moments too large, a few by over half. A weak moment can be several times too large, and even a large one may not be real."], "caution": "Some of these results are doubtful; see the notes after them.", "structure": {"cell": {"a": 3.848, "c": 8.618}, "sites": [["Zr", "1a", 0, 0, 0], ["V", "1d", 0.5, 0.5, 0.5], ["Al", "1b", 0, 0, 0.5], ["Al", "1c", 0.5, 0.5, 0], ["Al", "4i", 0, 0.5, 0.2629]], "relaxed_in": "r²SCAN", "starting_structure": "a guess, made by putting other elements into a known structure and scaling its cell"}, "values": {"magnetic_order": "ferromagnetic", "kind_of_order_is_decided_in_this_method": false, "net_moment_μB_per_formula_unit": 0.13, "magnetisation_T": 0.012, "site_moments_μB": {"V": 0.19}, "spin_polarisation_at_fermi_level_percent": -7, "list_of_orders": [{"order": "parallel spins", "energy_meV_per_magnetic_atom": 0}, {"order": "spins opposed in all of the V–V pairs at 8.62 Å", "energy_meV_per_magnetic_atom": 1.3}, {"order": "no moments", "energy_meV_per_magnetic_atom": 3.9}]}, "ground_state": {"method": "r²SCAN", "program": "dft", "energy_above_hull_meV_per_atom": 34}, "notes_on_the_results": {"notes": ["By their coarse meshes of k-points, the list's energies can be several meV off.", "The polarisation is averaged over about 0.1 eV, and is negative since it favours the minority spin.", "The magnetic order is undecided, since the lowest states are too close to rank with confidence. The values are for one of them. DFT often gives a metal weak moments that the real one lacks, so this one's may not be real.", "No state is clearly lower than this one, of those found from seven collinear starts. The list's distances and energies, per V, are from rougher runs with fewer k-points, on the structure relaxed from parallel spins. With the full k-points, and relaxed only where that promised a gain, the best other state lies 0.1 meV per V lower. That is so slight that parallel spins are shown by convention."]}}